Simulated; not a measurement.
{"property": "segregation of a dopant, solute or vacancy to a planar fault", "host": "Al3Sc", "host_structure": "L1₂", "fault": "coherent twin boundary on (1 1 1)", "guest": "Pd on a site of Al", "series": ["Guests on sites of Al at the coherent twin boundary on (1 1 1) in L1₂ Al3Sc"], "definition": "A segregation energy is that of the cell with the guest at a site, less that with it at the reference, 7.1 Å from the fault's middle. A negative one means that the fault binds the guest. The crystal is mirrored across the boundary.", "method": "r²SCAN in VASP 6.6.1, with plane waves and PAW, in a fixed periodic cell of 168 sites, in which the faults lie 16 Å apart and the guest 10.0 Å from its images. The learned potential PET-MAD, which knows no charge, relaxed 12 starts, with the guest or its neighbours pushed off each site. r²SCAN relaxed every atom, from each ideal site, with no shake to break a start's symmetry. It took the PAW files Sc_sv, Al and Pd, and our own optimiser moved the atoms. Any Bader charges are critic2's, on VASP's grid, and any moments are within the PAW spheres. The plane waves had a cutoff of 350 eV, with Gaussian smearing of 0.2 eV, and energies are taken to zero width. It was relaxed on 3×3×1 k-points, and its energy is on 7×7×2. Each final structure was run with and without spin, on the coarser mesh, and the lower state kept. PBEsol and RPBE repeated the main sites as single points on r²SCAN's structures, at 350 and 350 eV. The structures were scaled by 0.997 for PBEsol and 1.012 for RPBE, which brings the pure host to that functional's own volume. There is no spin–orbit coupling, and no vibration or temperature. Neighbours are listed out to 3.52 Å, or to 1.22 times the nearest one's distance if that is more. The clean fault's and the perfect crystal's values are from smaller cells, with their own meshes and cutoffs.", "known_errors": "These segregation energies haven't been checked against measurements. Wider or longer cells, or denser k-meshes, moved the energies of ten substitutional solutes in nonmagnetic elemental metals by 0.005 eV (5%) on average, and at most by 0.02. Larger cells weren't tried in compounds. A search with three times the starts and no symmetry changed one of 13 cases drawn at random, none of them an interstitial, by over 0.01 eV. That was Ni in TiN, by 0.06, which can leave its site in several directions. A metal's expansion is an estimate, corrected by the finer mesh's stress and a guessed stiffness, and can differ by 0.05 Å from its relaxed structure's. Any checks and tests that are quoted were made in another program, our DFT code, on like cells. On six nonmagnetic solutes in metals, the two programs' segregation energies differed on average by 0.005 eV (6%) in r²SCAN, and 0.006 (9%) in PBEsol and RPBE.", "segregation_energy_on_the_site_nearest_the_fault's_middle_eV": {"r2SCAN": -0.129, "PBEsol": -0.128, "RPBE": -0.113}, "agreement": "The methods agree on the sign. They span 0.016, or 13% of their mean size.", "sites": [{"height_ang": 0.0, "segregation_energy_eV": {"r2SCAN": -0.129, "PBEsol": -0.128, "RPBE": -0.113}, "r2SCAN": {"without_the_guest": {"neighbours_ang": "2 Al at 2.743, 4 Al at 2.854, 2 Sc at 2.891, 2 Sc at 2.913, 2 Al at 3.035"}, "neighbours_ang": "2 Al at 2.693, 4 Al at 2.801, 2 Al at 2.898, 2 Sc at 2.941, 2 Sc at 2.963", "move_off_the_site_ang": 0.05, "bader_charge_e": -2.0, "segregation_on_the_coarser_mesh_eV": -0.14}}, {"height_ang": -2.34, "segregation_energy_eV": {"r2SCAN": 0.09, "PBEsol": 0.082, "RPBE": 0.083}, "r2SCAN": {"without_the_guest": {"neighbours_ang": "2 Al at 2.854, 2 Sc at 2.877, 2 Al at 2.884, 4 Al at 2.889, 2 Sc at 2.889"}, "neighbours_ang": "2 Al at 2.780, 2 Al at 2.795, 2 Al at 2.803, 2 Al at 2.809, 1 Sc at 2.934, 3 Sc at 2.957", "move_off_the_site_ang": 0.01, "bader_charge_e": -1.9, "segregation_on_the_coarser_mesh_eV": 0.096}}, {"height_ang": -4.7, "segregation_energy_eV": {"r2SCAN": 0.0}, "r2SCAN": {"without_the_guest": {"neighbours_ang": "2 Al at 2.884, 6 Al at 2.890, 3 Sc at 2.890, 1 Sc at 2.898"}, "neighbours_ang": "4 Al at 2.792, 2 Al at 2.802, 2 Al at 2.809, 2 Sc at 2.958, 2 Sc at 2.969", "move_off_the_site_ang": 0.01, "bader_charge_e": -1.9, "segregation_on_the_coarser_mesh_eV": 0.001}}, {"height_ang": -7.06, "role": "the reference", "stands_at_eV": 0.0, "r2SCAN": {"without_the_guest": {"neighbours_ang": "3 Sc at 2.888, 8 Al at 2.889, 1 Sc at 2.896"}, "neighbours_ang": "8 Al at 2.801, 1 Sc at 2.950, 2 Sc at 2.958, 1 Sc at 2.964", "move_off_the_site_ang": 0.01, "bader_charge_e": -1.9}}], "clean_fault_r2SCAN": {"energy_mJ_per_m2": 70.6, "expansion_along_the_normal_ang": -0.05, "volume_for_each_site_ang3": 17.01}, "perfect_crystal_r2SCAN": {"space_group": "Pm-3m (221)", "unstrained_cell_to_which_the_indices_refer": {"a_ang": 4.086, "b_ang": 4.086, "c_ang": 4.086, "alpha": 90.0, "beta": 90.0, "gamma": 90.0}, "bulk_modulus_at_fixed_shape_and_sites_GPa": 94}, "structures_r2SCAN": {"about": "The atoms are those nearest the guest, in Å from it, with z along the fault's normal.", "cell_ang": [[8.668, -5.004, 0.0], [0.0, 10.009, 0.0], [0.0, 0.0, 32.944]], "at_a_height_of_0.0_ang": ["Pd 0.000 0.000 0.000", "Al -1.357 2.326 0.000", "Al -2.693 0.012 0.000", "Al -1.378 -0.836 -2.291", "Al -1.378 -0.836 2.291", "Al 0.035 1.611 -2.291", "Al 0.035 1.611 2.291", "Al 1.433 -2.518 0.000", "Al 2.898 0.018 0.000", "Sc 1.492 -0.861 -2.383", "Sc 1.492 -0.861 2.383", "Sc -1.452 -2.583 0.000", "Sc 1.511 2.549 0.000", "Al -2.851 1.646 -2.350", "Al -2.851 1.646 2.350", "Al 0.024 -3.352 -2.343", "Al 0.024 -3.352 2.343", "Al 2.915 1.655 -2.343", "Al 2.915 1.655 2.343", "Sc -4.270 2.465 0.000", "Sc -1.414 4.141 -2.307", "Sc -1.414 4.141 2.307", "Sc -4.293 -0.846 -2.307", "Sc -4.293 -0.846 2.307", "Sc -1.407 0.812 -4.689", "Sc -1.407 0.812 4.689", "Al 0.111 -4.963 0.000", "Al 0.024 -1.691 -4.695", "Al 0.024 -1.691 4.695", "Al 1.476 0.825 -4.695"], "at_the_reference": ["Pd 0.000 0.000 0.000", "Al 2.800 0.001 0.007", "Al 1.401 2.424 0.007", "Al 1.400 -0.815 -2.286", "Al -0.005 1.620 -2.286", "Al -1.400 -2.427 -0.002", "Al -2.802 0.001 -0.002", "Al 0.010 -1.616 2.290", "Al -1.395 0.817 2.290", "Sc -1.475 -0.851 -2.409", "Sc 1.479 -2.561 0.001", "Sc -1.478 2.562 0.001", "Sc 1.478 0.853 2.424", "Al 0.000 -3.337 -2.353", "Al -2.890 1.669 -2.353", "Al 2.890 -1.667 2.360", "Al 0.001 3.336 2.360", "Al 2.891 1.669 -2.359", "Al -2.892 -1.669 2.364", "Sc 4.322 -0.829 -2.347", "Sc 1.443 4.157 -2.347", "Sc 1.434 0.828 -4.711", "Sc -1.440 -4.157 2.364", "Sc -4.320 0.832 2.364", "Sc -1.431 -0.826 4.716", "Al 1.452 -0.835 4.711", "Al 0.000 -1.673 -4.712", "Al 0.003 1.675 4.711", "Al -1.449 0.836 -4.712", "Al 1.451 -4.162 2.368"]}, "run_times": ["r²SCAN relaxation of the perfect crystal, in VASP (4 atoms): 449 s on 16 vCPUs (AMD EPYC).", "a search of a boundary's structures on the learned potential PET-MAD (56 atoms): 53 s on 16 vCPUs (AMD EPYC).", "r²SCAN relaxation of a fault, with single points of it and of the perfect crystal, in VASP (56 atoms): 11,438 s on 32 vCPUs (AMD EPYC).", "a search of a guest's sites and forms on the learned potential PET-MAD (168 atoms): 44 s on 16 vCPUs (Intel Xeon).", "r²SCAN runs of the wide cell without a guest, in VASP, 2 runs (168 atoms): 2,442 to 6,261 s each on 32 vCPUs (AMD EPYC).", "r²SCAN relaxation and single point of a guest at one site, in VASP, 4 runs (168 atoms): 9,121 to 11,734 s each on 32 vCPUs (AMD EPYC, Intel Xeon).", "PBEsol search for the perfect crystal's volume, in VASP (4 atoms): 79 s on 16 vCPUs (AMD EPYC).", "PBEsol single points on r²SCAN's structures, in VASP, 3 runs (168 atoms): 5,519 to 6,097 s each on 32 vCPUs (AMD EPYC, Intel Xeon).", "RPBE search for the perfect crystal's volume, in VASP (4 atoms): 104 s on 16 vCPUs (AMD EPYC).", "RPBE single points on r²SCAN's structures, in VASP, 3 runs (168 atoms): 4,253 to 8,688 s each on 32 vCPUs (AMD EPYC)."]}